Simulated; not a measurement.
{"reaction": "HfCl4 + H2O2 → Hf(OOH)Cl3 + HCl", "what": "Protolysis in the gas: the OOH of H2O2 takes the place of Cl on Hf, and that leaves with its H.", "about": "One reaction of two uncharged molecules in the gas. The first is a precursor for atomic layer or chemical vapour deposition, a fragment of one or the product of its earlier exchanges, and the other a co-reactant, etchant, by-product or radical that it may meet. Such reactions run where doses overlap, and are only analogues of those on a surface. The reaction was listed by rule, so the same pair may react faster in another way, and its molecules may never have been made. Each is taken as a monomer, though some, such as BH3 and many of Al's, dimerise. Formulas show which atoms are joined, and no multiple bonds.", "method": {"program": "PySCF 2.15.1, in Gaussian basis sets with density fitting. Elements beyond Kr have scalar-relativistic core potentials, and lighter ones no relativity.", "search": "The learned potential OrbMol-v2 searched each molecule's shapes, conformers and spins. It sought the path from random guesses with the bonds half made, and by drawing the free molecules together, and followed each saddle down on both sides. Isomers of one complex are taken to interconvert freely.", "structures": "The lowest few forms of each molecule and the lowest path's saddles were relaxed in ωB97X-D3(BJ), in def2-TZVP with def2-SVP on C and H. So were that path's intermediates, and the reactants' complex and the deepest one where the potential binds them by over 34 kJ/mol, in one whole spin. That functional also gave the harmonic vibrations (by finite differences), the dipoles, the Mayer bond orders and the Hirshfeld charges, whose free atoms are spherical, spin-restricted Hartree–Fock ones.", "energies": "Single points on those structures in def2-TZVPD, with no counterpoise correction. ωB97M-V is the main method, and each molecule has the spin that is lowest in it. Open shells are unrestricted, and so is a singlet saddle, pair's complex or molecule with a partly filled d shell, where ωB97X-D3(BJ) finds that lower. Those states were tested for stability only in that functional, from which the others start. The d⁰ molecules of Cr, Ru and Os were tested too, unless a doubt says otherwise, but are taken as open shells only where all four functionals prefer that by 8 kJ/mol or more, since exact exchange favours it. Other singlet molecules are restricted and untested. r²SCAN has no exact exchange, and usually puts barriers too low. Spin–orbit coupling is left out, but for the levels of free O, OH and halogen atoms, which are from separate first-order PBE0 runs in our DFT code.", "CCSD(T)": "On restricted Hartree–Fock orbitals with a frozen core, in def2-TZVPP, plus MP2's change on going to def2-QZVPP. It isn't extrapolated to a complete basis. Transition metals' outer s and p shells, and the d shells of Ga to Br and In to I, are correlated in these valence bases with no counterpoise correction, which overbinds their saddles and complexes (by up to 26 kJ/mol, or 39%, in a few tests in MP2).", "thermal_terms": "Ideal gases at 1 bar, of rigid rotors with unscaled harmonic vibrations, each in one conformer. The entropy of modes under about 100 cm⁻¹ is damped by Grimme's formula. All the methods share these terms.", "rates": "Transition-state theory from the free reactants over each saddle, with Eckart's tunnelling. That is in series with their meeting, as hard spheres 5 Å across, and with the products' parting, by detailed balance with such a meeting (or for a single product, with its falling apart at kT/h). They're forward rates, in the limit of high pressure, with any complex in a steady state. An error of 10 kJ/mol changes one eightfold at 300 °C. The shared entropies' error can be tenfold too, and isn't in the spread."}, "known_errors": ["Against measurements on small molecules, ωB97M-V missed three of our five marks. Its reaction enthalpies are off by 7 kJ/mol on average (8%) in 27 cases with no transition metal, which passed, and by 20 (24%) in 14 with one, which missed. Its 16 rates of abstraction are off threefold on average, which passed. Its 12 other rates are off twentyfold, and their changes between like cases by 106%, which missed. The worst are its only two of transition metals: Ti(NMe2)4 with NH3 is ten million times too slow, for no known reason, and Fe(CO)4 with H2, which changes spin, 20,000 times too fast. Its 20 activation energies are off by 7 kJ/mol (42%), which missed. In that order CCSD(T), which lacks that Ti case, is off by 6%, 16%, elevenfold, eightfold and 21%. Four more cases have no calculated rate. Nearly all the rates are of silanes and germanes, and none is of Mo, W, Ru, Rh or Ir, nor of an exchange between centres, a silylation, an addition to an oxo or a transfer of O.", "In 47 random cases with a rate, most of them small, a separate search from other random starts gave one over ten times higher in 1 (2%), by 300,000 times, and over ten times lower in 2.", "DFT refines only the potential's lowest saddle for a stage, unless that fails. "], "molecules": {"HfCl4": {"spin": "singlet", "reacting_bonds": ["Hf–Cl 2.31 Å, order 1.17"], "charges_e": ["Hf +0.66"], "dipole_D": 0.0, "symmetry_number": 12}, "H2O2": {"spin": "singlet", "reacting_bonds": ["H–O 0.97 Å, order 0.98"], "dipole_D": 1.85, "symmetry_number": 2}, "Hf(OOH)Cl3": {"spin": "singlet", "reacting_bonds": ["Hf–O 2.00 Å, order 0.90; summed over that group's 2 donor atoms, 1.27"], "charges_e": ["Hf +0.67"], "dipole_D": 2.51, "symmetry_number": 1}, "HCl": {"spin": "singlet", "reacting_bonds": ["H–Cl 1.28 Å, order 0.99"], "dipole_D": 1.26, "symmetry_number": 1}}, "reaction_enthalpy_at_298_K_kJ_mol": {"ωB97M-V": -0.9, "PW6B95-D3(BJ)": 3.7, "PBE0-D3(BJ)": 7.4, "r²SCAN-D4": -4.1, "CCSD(T)": -6.2, "range": "13.6 kJ/mol, of values near zero", "signs": "differ"}, "of_which_zero_point_kJ_mol": -9.0, "reaction_entropy_at_298_K_J_mol_K": -2.1, "ωB97M-V_reaction_free_energy_at_1_bar_kJ_mol": {"100 °C": -0.1, "200 °C": 0.0, "300 °C": 0.0, "400 °C": -0.2}, "paths": [{"whole_spin": "singlet", "tries": 224, "path": "The lowest found. A lower one may exist.", "stages": [{"saddle_between": "the reactants' complex and the products' complex, by descents in DFT", "imaginary_mode_cm-1": "398i", "enthalpy_over_the_free_reactants_at_298_K_kJ_mol": {"ωB97M-V": -5.9, "PW6B95-D3(BJ)": -0.8, "PBE0-D3(BJ)": -3.2, "r²SCAN-D4": -19.0, "CCSD(T)": -9.8, "range": "18.2 kJ/mol, of values near zero", "signs": "too near zero to tell"}, "of_which_zero_point_kJ_mol": -6.0, "entropy_at_298_K_J_mol_K": -160.0, "parting": ["Hf–Cl 2.71 Å, order 0.44", "H–O 1.43 Å, order 0.24"], "forming": ["Hf–O 2.15 Å, order 0.57; summed over that group's 2 donor atoms, 0.91", "H–Cl 1.41 Å, order 0.69"], "charge_on_the_first_reactants_atoms_e": -0.07, "structure_Å": "Hf 0.00 0.00 0.00; Cl -0.32 0.73 2.20; Cl -2.01 -0.61 -0.99; Cl 1.02 -2.08 0.32; Cl -0.35 2.57 -0.79; O 2.09 0.78 -0.44; H 2.74 0.05 -0.50; O 1.28 0.57 -1.63; H 0.58 1.82 -1.54"}], "lowest_complexes_found": [{"what": "the reactants' complex", "enthalpy_over_the_free_reactants_at_298_K_kJ_mol": {"ωB97M-V": -62.7, "PW6B95-D3(BJ)": -57.4, "PBE0-D3(BJ)": -57.8, "r²SCAN-D4": -62.3, "range": "5.3 kJ/mol, 9% of their mean size", "signs": "agree"}, "entropy_at_298_K_J_mol_K": -143.2, "parting": ["Hf–Cl 2.37 Å, order 0.99", "H–O 0.98 Å, order 0.93"], "forming": ["Hf–O 2.36 Å, order 0.29; summed over that group's 2 donor atoms, 0.32", "H–Cl 2.30 Å, order 0.07"], "charge_on_the_first_reactants_atoms_e": -0.16}]}], "rates": {"°C": [100, 200, 300, 400], "log10_rate_constant_cm3_per_molecule_and_s": {"ωB97M-V": [-14.0, -14.0, -13.9, -13.8], "PW6B95-D3(BJ)": [-14.7, -14.5, -14.4, -14.3], "PBE0-D3(BJ)": [-14.3, -14.3, -14.2, -14.1], "r²SCAN-D4": [-12.1, -12.5, -12.7, -12.8], "CCSD(T)": [-13.4, -13.5, -13.6, -13.6], "range": [2.6, 2.0, 1.7, 1.5]}, "ωB97M-V_log10_chance_per_collision": [-4.6, -4.6, -4.6, -4.6], "ωB97M-V_limited_at_300_°C_by": "a saddle", "ωB97M-V_tunnelling_factor_at_the_highest_saddle": [1.0, 1.0, 1.0, 1.0]}, "run_times": ["search over shapes, conformers and spins, with the learned potential OrbMol-v2, 4 runs (2 to 7 atoms): 10 to 25 s each on 4 vCPUs (AMD EPYC).", "ωB97X-D3(BJ) relaxations and vibrations, and single points in four functionals, in PySCF, 2 runs (5 to 7 atoms): 181 to 226 s each on 8 vCPUs (AMD EPYC).", "ωB97X-D3(BJ) relaxations and vibrations, and single points in four functionals, in PySCF, 2 runs (2 to 4 atoms): 8 to 23 s each on 4 vCPUs (AMD EPYC).", "search for a reaction's path, with the learned potential OrbMol-v2, 2 runs (9 atoms): 167 to 854 s each on 16 vCPUs (AMD EPYC).", "ωB97X-D3(BJ) saddle search and vibrations, and single points in four functionals, in PySCF (9 atoms): 1,914 s on 8 vCPUs (Intel Xeon).", "ωB97X-D3(BJ) relaxation of a complex, its vibrations, and single points in four functionals, in PySCF (9 atoms): 760 s on 8 vCPUs (Intel Xeon).", "CCSD(T) in a triple-zeta basis, and MP2 in that and a quadruple-zeta one, in PySCF (9 atoms): 1,368 s on 16 vCPUs (AMD EPYC).", "CCSD(T) in a triple-zeta basis, and MP2 in that and a quadruple-zeta one, in PySCF, 2 runs (5 to 7 atoms): 256 to 588 s each on 8 vCPUs (AMD EPYC).", "CCSD(T) in a triple-zeta basis, and MP2 in that and a quadruple-zeta one, in PySCF, 2 runs (2 to 4 atoms): 4 to 10 s each on 4 vCPUs (AMD EPYC)."]}